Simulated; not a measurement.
{"material": "P-4m2 AlGaAs₂(100) [zincblende (110)] on P2₁/c LaVO₄(010)", "family": "junctions of semiconductors and insulators", "design": {"substrate": "LaVO4", "film": "AlGaAs2", "fit": 1}, "method": "One abrupt interface between two stoichiometric slabs in vacuum, at 0 K, with the film strained to the substrate. Indices are on the axes of each space group's standard setting. Each crystal was relaxed beforehand in r²SCAN+rVV10 in VASP. The learned potential PET-MAD ranked its faces and endings, and with D3 chose the arrangement, and but for magnetic metals and some other magnets set the film's thinning and inner displacements and each slab's far face, which DFT holds as they are. r²SCAN+rVV10 in our DFT code (PAW, 480 eV, dipole correction) relaxed up to 6 Å on each side of the interface, and the same atoms of each slab alone, for up to three pairs of endings. The values are those of the pair with the highest work of separation less the cost of its two cuts, which is the potential's less what the bare slabs gain in DFT. Band edges are those of the unstrained bulk crystals in HSE06, plus any spin–orbit shift from r²SCAN in VASP, lined up by the atoms' potentials in each slab's middle, and followed to the interface along any field there.", "check_against_measurements": {"summary": "The valence offsets were compared with published measurements on 103 pairs, whatever face was measured, and the conduction offsets on 40, many of them derived from measured gaps. They were 0.91 and 0.93 eV off (root mean square). Half of the valence offsets were within 0.38 eV, but 19 missed by over 1 eV, and the worst by 3.9 eV. Sorted afterwards, those with a face that is said to be made neutral by a partly filled plane, or with a warning of a field, did no better than predicting no change, and those with a gap of over 6 eV were about 1.2 eV off. The work and the dipole are unchecked. About a fifth of the library was added after this comparison: most of its magnets, ordered alloys and semimetals, every crystal of over 24 atoms, and those with Pr, Nd or a noble gas.", "properties": {"valence offset": {"bar": "missed, with a mean error in a change of 0.92 eV, against a bar of 0.35 and 1.76 for predicting no change", "least_change_taken_as_resolved": "0.95 eV"}, "conduction offset": {"bar": "missed, with a mean error in a change of 0.70 eV, against a bar of 0.35 and 1.42 for predicting no change", "least_change_taken_as_resolved": "0.95 eV"}}}, "warnings": ["Under this face, AlGaAs₂'s ordered cell has planes with unlike shares of Ga and Al, where a random alloy's are alike. So its bare levels and the values belong to this ordering and ending, and needn't be the alloy's.", "AlGaAs₂ is a small ordered cell, which stands for a crystal whose mixed atoms are usually disordered. Its gap and band edges may differ from a random one's by a few tenths of an eV.", "Nothing tests how far the two crystals would react in time, or whether this interface could be grown. Other faces, endings or oxygen contents can give very different values."], "caution": "Some of these results are doubtful; see the notes after them.", "substrate": {"formula": "LaVO4", "space_group": "P2_1/c", "lattice_lengths_A": [6.707, 7.258, 8.361], "face": "(010)", "cells_in_the_ending": 1, "outer_planes_before_relaxing": "O, O at 0.8 Å, LaVO at 1.2 Å, O at 1.6 Å (the cut goes through a plane of O₂, and leaves it partly filled, with O)", "on_the_relaxed_bare_face": "each element's outermost atom lies at a depth of 0.0 Å for O, 1.0 Å for V and 1.1 Å for La", "hse06_gap_eV": 5.12, "r2scan_rvv10_gap_without_spin_orbit_coupling_eV": 3.9, "spin_orbit_coupling_included": true, "bare_ionisation_energy_eV": 8.26, "bare_electron_affinity_eV": 3.14}, "film": {"formula": "AlGaAs2", "space_group": "P-4m2", "lattice_lengths_A": [3.996, 3.996, 5.672], "face": "(100)", "cells_in_the_ending": 1, "outer_planes_before_relaxing": "AlAs, GaAs at 2.0 Å", "on_the_relaxed_bare_face": "each element's outermost atom lies at a depth of 0.0 Å for As, 0.6 Å for Al and 2.2 Å for Ga", "note": "The lattice lengths are the unstrained crystal's, and the bare levels the strained film's.", "hse06_gap_eV": 1.75, "r2scan_rvv10_gap_without_spin_orbit_coupling_eV": 1.46, "spin_orbit_coupling_included": true, "bare_ionisation_energy_eV": 5.4, "bare_electron_affinity_eV": 3.65}, "fit": "4 cells of AlGaAs₂(100) on 2 of LaVO₄(010), with [011] along [101], in 90.9 Å² and 216 atoms; the film is strained by +4.9% and −4.3% in the plane and +0.6% along its normal", "values": {"valence_offset_eV": 3.74, "conduction_offset_eV": 0.37, "work_of_separation_J_per_m2": 0.69, "shortest_distance_across_A": 1.8, "interface_dipole_eV": 0.88, "alignment": "staggered (type II), with the lower conduction edge in LaVO₄ and the higher valence edge in AlGaAs₂"}, "standard_errors": {}, "definitions": {"valence_offset_eV": "The film's valence edge less the substrate's.", "conduction_offset_eV": "The film's conduction edge less the substrate's.", "work_of_separation_J_per_m2": "The energy to part the interface into two relaxed slabs, with the film still strained.", "shortest_distance_across_A": "The shortest distance between an atom of the substrate and one of the film.", "interface_dipole_eV": "How far joining raises the film's levels against the substrate's, from where a common vacuum level puts them."}, "search": ["the learned potential PET-MAD, with D3's dispersion, relaxed 32 placings of 2 pairs of endings, and has a work of separation of 0.75 J/m² for this one", "LaVO₄ ends, before relaxing and in one cell of its face, in O, O at 0.8 Å, LaVO at 1.2 Å, O at 1.6 Å (the cut goes through a plane of O₂, and leaves it partly filled, with O)", "AlGaAs₂ ends, before relaxing and in one cell of its face, in AlAs, GaAs at 2.0 Å", "AlGaAs₂'s indices are on its ordered cell's axes, and its (100) is the (110) face of its parent zincblende"], "other_endings": ["in the same DFT with AlGaAs₂ ending in GaAs, AlAs at 2.0 Å, which ranks 0.29 J/m² behind: valence offset +3.54 eV, conduction offset +0.17 eV, dipole +0.82 eV and work of separation 0.40 J/m², with a bare ionisation energy of 5.54 eV for AlGaAs₂ and Ga–O nearest across (its joined cell's furthest atom, of O, moved 1.57 Å; less sure, for a rearranged joined cell)"], "bonding": "shortest distance across 1.80 Å (Al–O, the film's atom first); contacts within 1.17 times their covalent radii and 0.7 Å of both atoms' shortest: Al–O 3.3 per nm² at 1.80–1.83 Å, As–V 1.1 per nm² at 2.84 Å, As–La 4.4 per nm² at 2.99–3.74 Å", "structure": {"cell_A": [[-1.813, 6.779, 0.0], [-13.414, 0.0, 0.0], [0.0, 0.0, 56.0]], "symbols": "O O O La V O O V La O O O O O O La V O O V La O O O O O O La V O O V La O O O O O O La V O O V La O O O O O O La V O O V La O O O O O O La V O O V La O O O O O O La V O O V La O O O O O O La V O O V La O O O O O O La V O O V La O O O O O O La V O O V La O O O Ga As Al As Ga As Al As Ga As Al As Ga As Al As Ga As Al As Ga As Al As Ga As Al As Ga As Al As Ga As Al As Ga As Al As Ga As Al As Ga As Al As Ga As Al As Ga As Al As Ga As Al As Ga As Al As Ga As Al As Ga As Al As Ga As Al As Ga As Al As Ga As Al As Ga As Al As Ga As Al As Ga As Al As", "substrate_atoms": 120, "positions_from_the_learned_potential_A": [[-2.25, 5.15, 7.1], [-6.49, 6.56, 7.67], [-4.25, 2.8, 8.33], [-4.32, 5.33, 8.24], [-7.62, 5.4, 8.13], [-6.56, 4.06, 8.4], [-2.04, 0.9, 8.74], [-3.16, 2.06, 9.39], [-6.49, 1.87, 9.49], [-1.64, 6.03, 9.56], [-2.07, 3.22, 9.96], [-4.28, 5.22, 10.63], [-4.24, 1.5, 10.62], [-6.42, 3.5, 11.35], [-6.88, 0.8, 11.76], [-2.02, 4.91, 11.74], [-5.41, 4.76, 11.85], [-6.52, 5.95, 12.29], [-2.23, 2.6, 12.65], [-1.13, 1.35, 13.06], [-4.45, 1.51, 13.12], [-4.44, 4.16, 13.13], [-2.21, 0.11, 13.48], [-1.84, 5.04, 14.24], [-6.68, 1.73, 14.27], [-6.31, 6.67, 15.03], [-4.08, 2.62, 15.38], [-4.07, 5.27, 15.39], [-7.39, 5.43, 15.45], [-6.29, 4.18, 15.86], [-2.03, 0.79, 16.28], [-3.13, 2.04, 16.69], [-6.52, 1.88, 16.75], [-1.63, 6.01, 16.76], [-2.05, 3.28, 17.11], [-4.23, 5.12, 17.87], [-4.29, 1.66, 17.9], [-6.47, 3.5, 18.66], [-6.89, 0.77, 19.01], [-2.0, 4.9, 19.02], [-5.39, 4.74, 19.08], [-6.48, 6.0, 19.4], [-2.32, 2.53, 19.88], [-1.18, 1.33, 20.26], [-4.51, 1.5, 20.31], [-4.52, 4.12, 20.45], [-3.96, 6.77, 20.64], [-1.83, 4.85, 21.51], [-6.71, 1.87, 21.52], [-6.24, 6.63, 22.08], [-4.36, 2.32, 23.33], [-4.1, 5.36, 22.62], [-7.43, 5.63, 22.73], [-6.3, 4.43, 23.34], [-2.07, 0.93, 23.21], [-3.17, 1.59, 24.32], [-6.71, 2.24, 24.01], [-1.88, 6.04, 23.83], [-1.94, 2.91, 24.76], [-3.6, 0.05, 25.17], [-8.96, 5.15, 7.1], [-13.19, 6.56, 7.67], [-10.96, 2.8, 8.33], [-11.03, 5.33, 8.24], [-14.33, 5.4, 8.13], [-13.27, 4.06, 8.4], [-8.75, 0.9, 8.74], [-9.87, 2.06, 9.39], [-13.2, 1.87, 9.49], [-8.35, 6.03, 9.56], [-8.78, 3.22, 9.96], [-10.98, 5.22, 10.63], [-10.94, 1.5, 10.62], [-13.13, 3.5, 11.35], [-13.59, 0.8, 11.76], [-8.72, 4.91, 11.74], [-12.11, 4.76, 11.85], [-13.23, 5.95, 12.29], [-8.94, 2.6, 12.65], [-7.84, 1.35, 13.06], [-11.16, 1.51, 13.12], [-11.15, 4.16, 13.13], [-8.92, 0.11, 13.48], [-8.55, 5.04, 14.24], [-13.39, 1.73, 14.27], [-13.01, 6.67, 15.03], [-10.78, 2.62, 15.38], [-10.78, 5.27, 15.39], [-14.09, 5.43, 15.45], [-13.0, 4.18, 15.86], [-8.74, 0.79, 16.28], [-9.83, 2.04, 16.69], [-13.22, 1.88, 16.75], [-8.34, 6.01, 16.76], [-8.75, 3.28, 17.11], [-10.94, 5.12, 17.87], [-10.99, 1.66, 17.9], [-13.18, 3.5, 18.66], [-13.6, 0.77, 19.01], [-8.71, 4.9, 19.02], [-12.1, 4.74, 19.08], [-13.2, 5.98, 19.45], [-8.95, 2.61, 19.9], [-7.85, 1.39, 20.31], [-11.22, 1.49, 20.3], [-11.15, 4.25, 20.41], [-8.93, 0.19, 20.81], [-8.55, 5.18, 21.5], [-13.43, 1.79, 21.42], [-13.1, 6.65, 22.26], [-11.04, 2.59, 22.5], [-10.82, 5.42, 22.68], [-14.17, 5.41, 22.73], [-13.04, 4.26, 23.33], [-8.88, 1.04, 23.64], [-9.97, 2.33, 23.78], [-13.3, 1.9, 23.79], [-8.36, 6.53, 23.84], [-9.03, 3.7, 23.79], [-11.11, 2.2, 25.12], [-2.81, 6.36, 48.23], [-1.35, 4.48, 48.9], [-1.74, 3.37, 46.74], [-0.36, 1.29, 46.63], [-2.65, 6.74, 44.61], [-1.28, 4.63, 44.65], [-1.74, 3.36, 42.62], [-0.35, 1.28, 42.62], [-2.66, 6.76, 40.61], [-1.27, 4.66, 40.61], [-1.74, 3.36, 38.6], [-0.35, 1.28, 38.6], [-2.66, 6.76, 36.59], [-1.27, 4.66, 36.59], [-1.74, 3.36, 34.58], [-0.35, 1.28, 34.58], [-2.66, 6.76, 32.57], [-1.27, 4.66, 32.57], [-1.74, 3.36, 30.52], [-13.75, 1.29, 30.6], [-2.65, 6.72, 28.63], [-1.31, 4.61, 28.46], [-1.94, 3.11, 26.57], [-0.36, 1.18, 26.69], [-4.8, 1.28, 48.23], [-5.16, 6.18, 48.9], [-5.55, 5.06, 46.74], [-4.16, 2.98, 46.63], [-4.65, 1.65, 44.61], [-5.08, 6.32, 44.65], [-5.55, 5.05, 42.62], [-4.15, 2.98, 42.62], [-4.65, 1.67, 40.61], [-5.08, 6.36, 40.61], [-5.55, 5.05, 38.6], [-4.15, 2.98, 38.6], [-4.65, 1.67, 36.59], [-5.08, 6.36, 36.59], [-5.55, 5.05, 34.58], [-4.15, 2.98, 34.58], [-4.65, 1.67, 32.57], [-5.08, 6.36, 32.57], [-5.57, 5.11, 30.53], [-4.18, 3.05, 30.58], [-4.69, 1.83, 28.52], [-5.1, 6.51, 28.58], [-5.65, 5.54, 26.44], [-4.43, 3.12, 26.44], [-8.61, 2.97, 48.23], [-7.15, 1.09, 48.9], [-9.36, 6.76, 46.74], [-7.97, 4.68, 46.63], [-8.45, 3.35, 44.61], [-7.08, 1.24, 44.65], [-9.35, 6.75, 42.62], [-7.96, 4.67, 42.62], [-8.46, 3.37, 40.61], [-7.07, 1.28, 40.61], [-9.35, 6.75, 38.6], [-7.96, 4.67, 38.6], [-8.46, 3.37, 36.59], [-7.07, 1.28, 36.59], [-9.35, 6.75, 34.58], [-7.96, 4.67, 34.58], [-8.46, 3.37, 32.57], [-7.07, 1.28, 32.57], [-9.38, 6.74, 30.56], [-7.97, 4.68, 30.58], [-8.38, 3.38, 28.54], [-7.07, 1.23, 28.52], [-9.53, 6.27, 26.94], [-7.91, 4.55, 26.45], [-12.41, 4.67, 48.23], [-10.96, 2.79, 48.9], [-11.35, 1.67, 46.74], [-11.78, 6.37, 46.63], [-12.26, 5.04, 44.61], [-10.88, 2.93, 44.65], [-11.35, 1.66, 42.62], [-11.77, 6.37, 42.62], [-12.26, 5.06, 40.61], [-10.88, 2.97, 40.61], [-11.35, 1.66, 38.6], [-11.77, 6.37, 38.6], [-12.26, 5.06, 36.59], [-10.88, 2.97, 36.59], [-11.35, 1.66, 34.58], [-11.77, 6.37, 34.58], [-12.26, 5.06, 32.57], [-10.88, 2.97, 32.57], [-11.32, 1.64, 30.56], [-11.79, 6.31, 30.52], [-12.27, 4.97, 28.46], [-10.8, 2.93, 28.57], [-11.33, 1.44, 26.72], [-11.85, 6.1, 26.33]], "relaxed_positions_A": [[-2.25, 5.15, 7.1], [-6.49, 6.56, 7.67], [-4.25, 2.8, 8.33], [-4.32, 5.33, 8.24], [-7.62, 5.4, 8.13], [-6.56, 4.06, 8.4], [-2.04, 0.9, 8.74], [-3.16, 2.06, 9.39], [-6.49, 1.87, 9.49], [-1.64, 6.03, 9.56], [-2.07, 3.22, 9.96], [-4.28, 5.22, 10.63], [-4.24, 1.5, 10.62], [-6.42, 3.5, 11.35], [-6.88, 0.8, 11.76], [-2.02, 4.91, 11.74], [-5.41, 4.76, 11.85], [-6.52, 5.95, 12.29], [-2.23, 2.6, 12.65], [-1.13, 1.35, 13.06], [-4.45, 1.51, 13.12], [-4.44, 4.16, 13.13], [-2.21, 0.11, 13.48], [-1.84, 5.04, 14.24], [-6.68, 1.73, 14.27], [-6.31, 6.67, 15.03], [-4.08, 2.62, 15.38], [-4.07, 5.27, 15.39], [-7.39, 5.43, 15.45], [-6.29, 4.18, 15.86], [-2.03, 0.79, 16.28], [-3.13, 2.04, 16.69], [-6.52, 1.88, 16.75], [-1.63, 6.01, 16.76], [-2.05, 3.28, 17.11], [-4.23, 5.12, 17.87], [-4.29, 1.66, 17.9], [-6.47, 3.5, 18.66], [-6.89, 0.77, 19.01], [-2.0, 4.9, 19.02], [-5.39, 4.74, 19.08], [-6.49, 5.99, 19.4], [-2.32, 2.55, 19.85], [-1.19, 1.34, 20.26], [-4.51, 1.51, 20.35], [-4.52, 4.14, 20.45], [-3.97, 6.8, 20.66], [-1.84, 4.9, 21.49], [-6.72, 1.88, 21.51], [-6.26, 6.62, 22.07], [-4.36, 2.29, 23.3], [-4.09, 5.39, 22.68], [-7.44, 5.61, 22.74], [-6.29, 4.41, 23.34], [-2.04, 0.94, 23.21], [-3.18, 1.6, 24.32], [-6.71, 2.24, 24.03], [-1.88, 6.01, 23.85], [-1.93, 2.96, 24.7], [-3.61, 0.02, 25.1], [-8.96, 5.15, 7.1], [-13.19, 6.56, 7.67], [-10.96, 2.8, 8.33], [-11.03, 5.33, 8.24], [-14.33, 5.4, 8.13], [-13.27, 4.06, 8.4], [-8.75, 0.9, 8.74], [-9.87, 2.06, 9.39], [-13.2, 1.87, 9.49], [-8.35, 6.03, 9.56], [-8.78, 3.22, 9.96], [-10.98, 5.22, 10.63], [-10.94, 1.5, 10.62], [-13.13, 3.5, 11.35], [-13.59, 0.8, 11.76], [-8.72, 4.91, 11.74], [-12.11, 4.76, 11.85], [-13.23, 5.95, 12.29], [-8.94, 2.6, 12.65], [-7.84, 1.35, 13.06], [-11.16, 1.51, 13.12], [-11.15, 4.16, 13.13], [-8.92, 0.11, 13.48], [-8.55, 5.04, 14.24], [-13.39, 1.73, 14.27], [-13.01, 6.67, 15.03], [-10.78, 2.62, 15.38], [-10.78, 5.27, 15.39], [-14.09, 5.43, 15.45], [-13.0, 4.18, 15.86], [-8.74, 0.79, 16.28], [-9.83, 2.04, 16.69], [-13.22, 1.88, 16.75], [-8.34, 6.01, 16.76], [-8.75, 3.28, 17.11], [-10.94, 5.12, 17.87], [-10.99, 1.66, 17.9], [-13.18, 3.5, 18.66], [-13.6, 0.77, 19.01], [-8.71, 4.9, 19.02], [-12.1, 4.74, 19.08], [-13.2, 5.98, 19.46], [-8.96, 2.6, 19.87], [-7.85, 1.4, 20.31], [-11.22, 1.5, 20.33], [-11.15, 4.25, 20.4], [-8.92, 0.18, 20.81], [-8.55, 5.16, 21.5], [-13.44, 1.82, 21.41], [-13.13, 6.7, 22.28], [-11.04, 2.63, 22.49], [-10.81, 5.43, 22.72], [-14.18, 5.43, 22.73], [-13.02, 4.28, 23.3], [-8.87, 1.05, 23.59], [-9.97, 2.34, 23.77], [-13.29, 1.92, 23.8], [-8.36, 6.51, 23.83], [-9.04, 3.72, 23.81], [-11.09, 2.18, 25.11], [-2.79, 6.32, 48.21], [-1.33, 4.44, 48.88], [-1.72, 3.33, 46.72], [-0.34, 1.25, 46.61], [-2.63, 6.7, 44.59], [-1.26, 4.59, 44.63], [-1.72, 3.32, 42.6], [-0.33, 1.24, 42.6], [-2.64, 6.72, 40.59], [-1.25, 4.62, 40.59], [-1.72, 3.32, 38.58], [-0.33, 1.24, 38.58], [-2.64, 6.72, 36.57], [-1.25, 4.62, 36.57], [-1.72, 3.32, 34.56], [-0.33, 1.24, 34.56], [-2.64, 6.72, 32.55], [-1.25, 4.62, 32.55], [-1.72, 3.33, 30.5], [-13.72, 1.26, 30.58], [-2.61, 6.69, 28.62], [-1.29, 4.58, 28.41], [-1.91, 3.1, 26.51], [-0.35, 1.15, 26.65], [-4.78, 1.24, 48.21], [-5.14, 6.14, 48.88], [-5.53, 5.02, 46.72], [-4.14, 2.94, 46.61], [-4.63, 1.61, 44.59], [-5.06, 6.28, 44.63], [-5.53, 5.01, 42.6], [-4.13, 2.94, 42.6], [-4.63, 1.63, 40.59], [-5.06, 6.32, 40.59], [-5.53, 5.01, 38.58], [-4.13, 2.94, 38.58], [-4.63, 1.63, 36.57], [-5.06, 6.32, 36.57], [-5.53, 5.01, 34.56], [-4.13, 2.94, 34.56], [-4.63, 1.63, 32.55], [-5.06, 6.32, 32.55], [-5.55, 5.07, 30.51], [-4.16, 3.0, 30.55], [-4.66, 1.76, 28.51], [-5.06, 6.46, 28.55], [-5.65, 5.53, 26.4], [-4.41, 3.07, 26.42], [-8.59, 2.93, 48.21], [-7.13, 1.05, 48.88], [-9.34, 6.72, 46.72], [-7.95, 4.64, 46.61], [-8.43, 3.31, 44.59], [-7.06, 1.2, 44.63], [-9.33, 6.71, 42.6], [-7.94, 4.63, 42.6], [-8.44, 3.33, 40.59], [-7.05, 1.23, 40.59], [-9.33, 6.71, 38.58], [-7.94, 4.63, 38.58], [-8.44, 3.33, 36.57], [-7.05, 1.23, 36.57], [-9.33, 6.71, 34.56], [-7.94, 4.63, 34.56], [-8.44, 3.33, 32.55], [-7.05, 1.23, 32.55], [-9.36, 6.69, 30.55], [-7.95, 4.63, 30.56], [-8.35, 3.33, 28.53], [-7.06, 1.18, 28.49], [-9.51, 6.21, 26.92], [-7.87, 4.49, 26.44], [-12.39, 4.63, 48.21], [-10.94, 2.75, 48.88], [-11.33, 1.63, 46.72], [-11.75, 6.33, 46.61], [-12.24, 5.0, 44.59], [-10.86, 2.89, 44.63], [-11.33, 1.62, 42.6], [-11.75, 6.33, 42.6], [-12.24, 5.02, 40.59], [-10.86, 2.93, 40.59], [-11.33, 1.62, 38.58], [-11.75, 6.33, 38.58], [-12.24, 5.02, 36.57], [-10.86, 2.93, 36.57], [-11.33, 1.62, 34.56], [-11.75, 6.33, 34.56], [-12.24, 5.02, 32.55], [-10.86, 2.93, 32.55], [-11.3, 1.61, 30.54], [-11.78, 6.27, 30.48], [-12.24, 4.93, 28.42], [-10.78, 2.89, 28.53], [-11.31, 1.37, 26.7], [-11.81, 6.06, 26.26]], "largest_force_eV_per_A": 0.065}, "notes_on_the_results": {"warnings": ["LaVO₄'s bare levels, and so the dipole, are those of its partly filled plane, and may be far from a real surface's. So may the line-up, where the crystals hardly bond.", "The joined cell has rearranged, moving an atom of O in LaVO₄ by 1.8 Å, and another search could end elsewhere."]}, "run_times": ["structure search with the learned potential PET-MAD and D3 (216 atoms): 592 s on 16 vCPUs (AMD EPYC).", "r²SCAN+rVV10 potentials and edges of a bulk crystal in our DFT code, 2 runs (4 to 24 atoms): 7 to 20 s each on 16 vCPUs (AMD EPYC, Intel Xeon).", "HSE06 band edges of a bulk crystal in our DFT code (24 atoms): 9 s on 60 vCPUs (AMD EPYC).", "HSE06 band edges of a bulk crystal in our DFT code (4 atoms): 9 s on 16 vCPUs (AMD EPYC).", "r²SCAN+rVV10 relaxation of a slab in our DFT code, 5 runs (96 to 216 atoms): 200 to 1,709 s each on 16 vCPUs (Intel Xeon).", "r²SCAN+rVV10 single point of a slab in our DFT code, 5 runs (96 to 216 atoms): 87 to 417 s each on 16 vCPUs (Intel Xeon)."]}